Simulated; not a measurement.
{"formula": "K5Pb2F13", "space_group": "C2/m", "property": "effective masses", "method": {"name": "r²SCAN without spin–orbit coupling or phonons, as the bare bands' conductivity masses, averaged over each edge's carriers at 300 K", "program": "The DFT code and BoltzTraP2 26.3.1", "known_error": "We have no test on bands as narrow as its holes', whose masses depend strongly on the functional, and whose real carriers often hop as small polarons, while in our tests the electrons' masses of 12 semiconductors were 8% off HSE06's."}, "notes": ["A carrier's mass is the harmonic mean over directions.", "The distance to the next band is the least at one k-point, among the states within 0.1 eV of the edge.", "Spin–orbit coupling on its heavy atoms can change the masses markedly.", "Values are capped at 50 mₑ. A heavier mass is only rough, and the interpolation's noise can make it far too light.", "Coordinates of k are in the reciprocal axes of the conventional cell.", "The remaining notes are on the crystal's structure and ground state.", "The gap of a halide in r²SCAN is typically 25 to 35% too narrow, by our tests."], "values": {"electron_mass_mₑ": 1.2, "electron_masses_by_direction_mₑ": {"at 15° from the normal to the ab plane": 1.0, "along b": 1.2, "at 15° from a": 1.4}, "electron_density_of_states_mass_mₑ": 1.1, "effective_density_of_conduction_states_at_300_K_per_cm3": 3e+19, "conduction_bottom_at": "Γ", "distance_to_the_next_conduction_band_eV": 0.86, "hole_mass_mₑ": 20, "hole_masses_by_direction_mₑ": {"along b": 7.1, "at 6° from a": "over 50", "at 6° from the normal to the ab plane": "over 50"}, "hole_density_of_states_mass_mₑ": 22, "effective_density_of_valence_states_at_300_K_per_cm3": 2.5e+21, "valence_top_at": "zone-boundary point k = (1, 0, −0.5)", "distance_to_the_next_valence_band_eV": 0.0}, "structure": {"cell": {"a": 12.596, "b": 6.111, "c": 9.145, "beta": 96.8}, "sites": [["K", "2a", 0, 0, 0], ["K", "4i", 0.1527, 0, 0.4291], ["K", "4i", 0.2802, 0, 0.8458], ["Pb", "4i", 0.4255, 0, 0.2629], ["F", "2d", 0, 0.5, 0.5], ["F", "8j", 0.0515, 0.2767, 0.2499], ["F", "8j", 0.1347, 0.2898, 0.9148], ["F", "8j", 0.1762, 0.2797, 0.6415]], "relaxed_in": "r²SCAN", "starting_structure": "a guess, made by putting other elements into another crystal's structure, and relaxing or resizing it with learned potentials"}, "ground_state": {"method": "r²SCAN", "program": "dft", "energy_above_hull_meV_per_atom": 1, "magnetic_order": "none"}, "notes_on_the_results": {"notes": ["Holes, whose edge lies at the zone-boundary point k = (1, 0, −0.5): 7.06 mₑ along b, 150 at 6° from a and 410 at 6° from the normal to the ab plane, with a harmonic mean of 19.9. Their density-of-states mass, with all bands and valleys, is 21.6 mₑ. At the edge's own wavevector, the next band lies 0.01 eV lower. Among the states within 0.1 eV of the edge, that vertical distance falls to zero."]}, "run_times": {"this_property": ["r²SCAN single point with band energies, 5 runs (20 atoms, 30 k-points): from 5 s (bands at 53 k-points) to 42 s (bands at 320 k-points) on 16 vCPUs, summing to 2.1 min.", "r²SCAN single point with band energies (20 atoms, 30 k-points, bands at 1 k-point): 16 s on 4 vCPUs (Intel Xeon).", "BoltzTraP2, band interpolation and Boltzmann transport (20 atoms, 10 bands, 276 irreducible k-points): 6 s on 4 vCPUs (Intel Xeon).", "Together these used 35 vCPU-minutes."]}}